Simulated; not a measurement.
{"material": "F-43m ZnTe(110) on R-3m RbPrSe₂(10-14)", "family": "junctions of semiconductors and insulators", "design": {"substrate": "RbPrSe2", "film": "ZnTe", "fit": 1}, "method": "One abrupt interface between two stoichiometric slabs in vacuum, at 0 K, with the film strained to the substrate. Indices are on the axes of each space group's standard setting. Each crystal was relaxed beforehand in r²SCAN+rVV10 in VASP. The learned potential PET-MAD ranked its faces and endings, and with D3 chose the arrangement, and but for magnetic metals and some other magnets set the film's thinning and inner displacements and each slab's far face, which DFT holds as they are. r²SCAN+rVV10 in our DFT code (PAW, 480 eV, dipole correction) relaxed up to 6 Å on each side of the interface, and the same atoms of each slab alone, for up to three pairs of endings. The values are those of the pair with the highest work of separation less the cost of its two cuts, which is the potential's less what the bare slabs gain in DFT. Band edges are those of the unstrained bulk crystals in HSE06, plus any spin–orbit shift from r²SCAN in VASP, lined up by the atoms' potentials in each slab's middle, and followed to the interface along any field there.", "check_against_measurements": {"summary": "The valence offsets were compared with published measurements on 103 pairs, whatever face was measured, and the conduction offsets on 40, many of them derived from measured gaps. They were 0.91 and 0.93 eV off (root mean square). Half of the valence offsets were within 0.38 eV, but 19 missed by over 1 eV, and the worst by 3.9 eV. Sorted afterwards, those with a face that is said to be made neutral by a partly filled plane, or with a warning of a field, did no better than predicting no change, and those with a gap of over 6 eV were about 1.2 eV off. The work and the dipole are unchecked. About a fifth of the library was added after this comparison: most of its magnets, ordered alloys and semimetals, every crystal of over 24 atoms, and those with Pr, Nd or a noble gas.", "properties": {"valence offset": {"bar": "missed, with a mean error in a change of 0.92 eV, against a bar of 0.35 and 1.76 for predicting no change", "least_change_taken_as_resolved": "0.95 eV"}, "conduction offset": {"bar": "missed, with a mean error in a change of 0.70 eV, against a bar of 0.35 and 1.42 for predicting no change", "least_change_taken_as_resolved": "0.95 eV"}}}, "known_limit": "Our DFT code often warns that a k-mesh, which is shifted off Γ, lacks the crystal's symmetry. For 107 bulk crystals with that warning, the HSE06 gaps were within 0.1 eV of VASP's. Its effect on the slabs is untested.", "warnings": ["The 4f electrons of Pr are held in the core, as for a trivalent atom, by pslibrary's PAW files with an added f projector that was set by agreement with VASP.", "In real RbPrSe₂, 4f levels can lie inside this gap, which may then be narrower, and neither code has them.", "Nothing tests how far the two crystals would react in time, or whether this interface could be grown. Other faces, endings or oxygen contents can give very different values."], "substrate": {"formula": "RbPrSe2", "space_group": "R-3m", "lattice_lengths_A": [4.378, 4.378, 23.768], "face": "(10-14)", "cells_in_the_ending": 1, "outer_planes_before_relaxing": "RbPrSe, Se at 0.4 Å", "on_the_relaxed_bare_face": "each element's outermost atom lies at a depth of 0.0 Å for Rb, 0.0 Å for Se and 0.4 Å for Pr", "hse06_gap_eV": 2.51, "r2scan_rvv10_gap_without_spin_orbit_coupling_eV": 2.19, "spin_orbit_coupling_included": true, "bare_ionisation_energy_eV": 4.96, "bare_electron_affinity_eV": 2.44}, "film": {"formula": "ZnTe", "space_group": "F-43m", "lattice_lengths_A": [6.085, 6.085, 6.085], "face": "(110)", "cells_in_the_ending": 1, "outer_planes_before_relaxing": "ZnTe, ZnTe at 2.2 Å", "on_the_relaxed_bare_face": "each element's outermost atom lies at a depth of 0.0 Å for Te and 0.7 Å for Zn", "note": "The lattice lengths are the unstrained crystal's, and the bare levels the strained film's.", "hse06_gap_eV": 2.03, "r2scan_rvv10_gap_without_spin_orbit_coupling_eV": 1.83, "spin_orbit_coupling_included": true, "bare_ionisation_energy_eV": 5.39, "bare_electron_affinity_eV": 3.36}, "fit": "3 cells of ZnTe(110) on 2 of RbPrSe₂(10-14), with [1-10] along [1-210], in 82.3 Å² and 102 atoms; the film is strained by +3.0% and +1.7% in the plane and −1.5% along its normal", "values": {"valence_offset_eV": 0.81, "conduction_offset_eV": 0.33, "work_of_separation_J_per_m2": 0.4, "shortest_distance_across_A": 2.51, "interface_dipole_eV": 1.25, "alignment": "staggered (type II), with the lower conduction edge in RbPrSe₂ and the higher valence edge in ZnTe"}, "standard_errors": {}, "definitions": {"valence_offset_eV": "The film's valence edge less the substrate's.", "conduction_offset_eV": "The film's conduction edge less the substrate's.", "work_of_separation_J_per_m2": "The energy to part the interface into two relaxed slabs, with the film still strained.", "shortest_distance_across_A": "The shortest distance between an atom of the substrate and one of the film.", "interface_dipole_eV": "How far joining raises the film's levels against the substrate's, from where a common vacuum level puts them."}, "search": ["the learned potential PET-MAD, with D3's dispersion, relaxed 32 placings, and has a work of separation of 0.44 J/m² for this one", "RbPrSe₂ ends, before relaxing and in one cell of its face, in RbPrSe, Se at 0.4 Å", "ZnTe ends, before relaxing and in one cell of its face, in ZnTe, ZnTe at 2.2 Å", "the potential has no spin, and was given La in place of Pr"], "other_endings": [], "bonding": "shortest distance across 2.51 Å (Zn–Se, the film's atom first); contacts within 1.17 times their covalent radii and 0.7 Å of both atoms' shortest: Zn–Se 2.4 per nm² at 2.51–2.52 Å, Te–Pr 2.4 per nm² at 3.24–3.32 Å, Te–Rb 2.4 per nm² at 3.34–3.83 Å", "structure": {"cell_A": [[4.378, 0.0, 0.0], [0.0, 18.796, 0.0], [0.0, 0.0, 50.4]], "symbols": "Se Rb Pr Se Se Rb Pr Se Se Rb Pr Se Se Rb Pr Se Se Rb Pr Se Se Rb Pr Se Se Rb Pr Se Se Rb Pr Se Se Rb Pr Se Se Rb Pr Se Se Rb Pr Se Se Rb Pr Se Zn Te Zn Te Zn Te Zn Te Zn Te Zn Te Zn Te Zn Te Zn Te Zn Te Zn Te Zn Te Zn Te Zn Te Zn Te Zn Te Zn Te Zn Te Zn Te Zn Te Zn Te Zn Te Zn Te Zn Te Zn Te Zn Te Zn Te", "substrate_atoms": 48, "positions_from_the_learned_potential_A": [[0.0, 1.78, 7.0], [2.19, 8.48, 7.07], [2.19, 3.69, 7.39], [0.0, 5.78, 7.39], [2.19, 3.83, 10.3], [0.0, 1.17, 10.4], [4.38, 5.93, 10.39], [2.18, 7.96, 10.58], [0.0, 5.93, 13.44], [2.19, 3.28, 13.63], [2.19, 7.98, 13.63], [0.0, 0.63, 13.83], [2.19, 7.97, 16.64], [0.0, 5.32, 16.83], [0.0, 0.62, 16.83], [2.19, 2.67, 17.02], [4.38, 0.63, 19.87], [2.19, 7.52, 20.17], [2.19, 2.73, 20.1], [4.38, 4.8, 20.28], [2.19, 2.8, 23.12], [0.08, 18.69, 23.15], [0.0, 4.87, 23.29], [2.18, 7.03, 23.54], [0.0, 11.17, 7.0], [2.19, 17.88, 7.07], [2.19, 13.08, 7.39], [0.0, 15.18, 7.39], [2.19, 13.23, 10.3], [0.0, 10.57, 10.4], [4.38, 15.33, 10.39], [2.18, 17.36, 10.58], [0.0, 15.33, 13.44], [2.19, 12.68, 13.63], [2.19, 17.38, 13.63], [0.0, 10.03, 13.83], [2.19, 17.37, 16.64], [0.0, 14.72, 16.83], [0.0, 10.02, 16.83], [2.19, 12.07, 17.02], [4.38, 10.04, 19.8], [2.19, 16.73, 20.06], [2.19, 12.05, 20.02], [4.37, 14.17, 20.29], [2.18, 11.9, 22.91], [4.37, 9.63, 24.14], [4.37, 13.87, 23.28], [2.18, 15.77, 24.11], [2.16, 1.0, 42.69], [4.35, 6.05, 43.4], [4.36, 4.6, 41.2], [2.16, 3.06, 41.12], [2.17, 7.72, 39.0], [4.36, 6.18, 39.03], [4.36, 4.59, 36.91], [2.17, 3.06, 36.91], [2.17, 1.46, 34.79], [4.36, 6.19, 34.79], [4.36, 4.59, 32.67], [2.17, 3.06, 32.67], [2.17, 1.39, 30.67], [4.35, 6.32, 30.62], [4.36, 4.55, 28.72], [2.17, 3.1, 28.67], [2.14, 1.16, 27.01], [4.37, 5.77, 26.45], [2.16, 7.26, 42.69], [4.35, 12.32, 43.4], [4.36, 10.87, 41.2], [2.16, 9.33, 41.12], [2.17, 13.98, 39.0], [4.36, 12.44, 39.03], [4.36, 10.86, 36.91], [2.17, 9.32, 36.91], [2.17, 7.73, 34.79], [4.36, 12.46, 34.79], [4.36, 10.86, 32.67], [2.17, 9.32, 32.67], [2.17, 7.86, 30.42], [4.36, 12.37, 30.48], [4.37, 10.87, 28.24], [2.17, 9.25, 28.04], [2.18, 7.15, 26.1], [4.36, 12.75, 26.31], [2.16, 13.53, 42.69], [4.35, 18.59, 43.4], [4.36, 17.13, 41.2], [2.16, 15.59, 41.12], [2.17, 1.45, 39.0], [4.36, 18.71, 39.03], [4.36, 17.13, 36.91], [2.17, 15.59, 36.91], [2.17, 13.99, 34.79], [4.36, 18.72, 34.79], [4.36, 17.13, 32.67], [2.17, 15.59, 32.67], [2.17, 13.94, 30.54], [4.36, 18.72, 30.62], [4.35, 17.1, 28.55], [2.17, 15.65, 28.5], [2.18, 14.33, 26.2], [4.33, 18.72, 26.48]], "relaxed_positions_A": [[0.0, 1.78, 7.0], [2.19, 8.48, 7.07], [2.19, 3.69, 7.39], [0.0, 5.78, 7.39], [2.19, 3.83, 10.3], [0.0, 1.17, 10.4], [4.38, 5.93, 10.39], [2.18, 7.96, 10.58], [0.0, 5.93, 13.44], [2.19, 3.28, 13.63], [2.19, 7.98, 13.63], [0.0, 0.63, 13.83], [2.19, 7.97, 16.64], [0.0, 5.32, 16.83], [0.0, 0.62, 16.83], [2.19, 2.67, 17.02], [4.38, 0.65, 19.87], [2.19, 7.51, 20.13], [2.19, 2.72, 20.07], [4.38, 4.78, 20.27], [2.19, 2.8, 23.11], [0.07, 18.69, 23.13], [0.0, 4.83, 23.23], [2.19, 6.99, 23.49], [0.0, 11.17, 7.0], [2.19, 17.88, 7.07], [2.19, 13.08, 7.39], [0.0, 15.18, 7.39], [2.19, 13.23, 10.3], [0.0, 10.57, 10.4], [4.38, 15.33, 10.39], [2.18, 17.36, 10.58], [0.0, 15.33, 13.44], [2.19, 12.68, 13.63], [2.19, 17.38, 13.63], [0.0, 10.03, 13.83], [2.19, 17.37, 16.64], [0.0, 14.72, 16.83], [0.0, 10.02, 16.83], [2.19, 12.07, 17.02], [4.38, 10.04, 19.81], [2.19, 16.74, 20.05], [2.19, 12.03, 20.0], [4.38, 14.16, 20.29], [2.18, 11.87, 22.91], [4.37, 9.61, 24.08], [4.37, 13.83, 23.23], [2.18, 15.73, 24.08], [2.16, 0.99, 42.68], [4.35, 6.05, 43.38], [4.36, 4.59, 41.19], [2.16, 3.06, 41.11], [2.17, 7.71, 38.99], [4.36, 6.17, 39.02], [4.36, 4.59, 36.9], [2.17, 3.05, 36.9], [2.17, 1.46, 34.78], [4.36, 6.18, 34.78], [4.36, 4.59, 32.66], [2.17, 3.05, 32.66], [2.17, 1.38, 30.65], [4.36, 6.31, 30.61], [4.36, 4.55, 28.7], [2.17, 3.09, 28.66], [2.14, 1.16, 27.0], [4.37, 5.74, 26.42], [2.16, 7.25, 42.68], [4.35, 12.31, 43.38], [4.36, 10.86, 41.19], [2.16, 9.32, 41.11], [2.17, 13.97, 38.99], [4.36, 12.44, 39.02], [4.36, 10.85, 36.9], [2.17, 9.32, 36.9], [2.17, 7.72, 34.78], [4.36, 12.45, 34.78], [4.36, 10.85, 32.66], [2.17, 9.32, 32.66], [2.17, 7.86, 30.38], [4.36, 12.37, 30.46], [4.36, 10.86, 28.21], [2.17, 9.24, 28.01], [2.18, 7.08, 26.02], [4.37, 12.74, 26.28], [2.16, 13.52, 42.68], [4.35, 18.58, 43.38], [4.36, 17.12, 41.19], [2.16, 15.59, 41.11], [2.17, 1.44, 38.99], [4.36, 18.7, 39.02], [4.36, 17.12, 36.9], [2.17, 15.58, 36.9], [2.17, 13.99, 34.78], [4.36, 18.71, 34.78], [4.36, 17.12, 32.66], [2.17, 15.58, 32.66], [2.17, 13.93, 30.51], [4.36, 18.71, 30.61], [4.35, 17.09, 28.53], [2.16, 15.63, 28.47], [2.18, 14.31, 26.15], [4.33, 18.72, 26.46]], "largest_force_eV_per_A": 0.066}, "run_times": ["structure search with the learned potential PET-MAD and D3 (102 atoms): 112 s on 16 vCPUs (AMD EPYC).", "r²SCAN+rVV10 potentials and edges of a bulk crystal in our DFT code, 2 runs (2 to 4 atoms): 4 to 6 s each on 16 vCPUs (AMD EPYC).", "HSE06 band edges of a bulk crystal in our DFT code (4 atoms): 21 s on 16 vCPUs (AMD EPYC).", "HSE06 band edges of a bulk crystal in our DFT code (2 atoms): 26 s on 16 vCPUs (Intel Xeon).", "r²SCAN+rVV10 relaxation of a slab in our DFT code, 3 runs (48 to 102 atoms): 26 to 518 s each on 16 vCPUs (AMD EPYC, Intel Xeon).", "r²SCAN+rVV10 single point of a slab in our DFT code, 3 runs (48 to 102 atoms): 53 to 307 s each on 16 vCPUs (Intel Xeon)."]}